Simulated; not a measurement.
{"formula": "Rh2O2F3", "space_group": "C2/c", "property": "altermagnetism and spin splitting", "method": {"name": "r²SCAN", "program": "dft", "known_error": "Its classing of a given order agreed with a second analysis for all 137 antiferromagnets in our tests, so it is as sure as the calculated order and structure."}, "notes": ["These values belong to the calculated collinear order, which may well not be the real one, and another order would have others.", "The remaining notes are on the crystal's structure and ground state.", "Without a U, r²SCAN can turn an insulating oxide or halide with moments into a metal.", "r²SCAN can give a metal moments that are too large, or that the real one lacks, and can choose the wrong order."], "caution": "The crystal's structure or ground state is in some doubt; see the notes after the results.", "structure": {"cell": {"a": 12.363, "b": 4.679, "c": 5.409, "beta": 100.94}, "sites": [["Rh", "8f", 0.1516, 0.2404, 0.2911], ["O", "8f", 0.2018, 0.092, 0.632], ["F", "4e", 0, 0.0676, 0.25], ["F", "8f", 0.0978, 0.4167, 0.951]], "relaxed_in": "r²SCAN", "starting_structure": "a guess, made by putting other elements into another crystal's structure, and relaxing or resizing it with learned potentials"}, "values": {"is_altermagnet": false, "largest_spin_moment_within_a_sphere_μB": 0.25}, "ground_state": {"method": "r²SCAN", "program": "dft", "energy_above_hull_meV_per_atom": 0, "magnetic_order": "antiferromagnetic", "kind_of_order_is_decided_in_this_method": false}, "notes_on_the_results": {"notes": ["In the calculated order, spins are parallel out to 3.64 Å, and opposed in all of the Rh–Rh pairs at 3.69 Å and in none at 4.33 Å. The real crystal's pattern can be another.", "It isn't an altermagnet, since a translation takes one spin's atoms to the other's, which makes the two spins' bands the same at every k-point. None of the orders that were searched is one.", "The remaining notes are on the crystal's structure and ground state.", "The magnetic order is undecided, since the lowest states are too close to rank with confidence."]}}